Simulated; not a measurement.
{"reaction": "SiH3CH3 + OH → SiH2CH3 + H2O", "what": "Abstraction in the gas: OH takes H from Si.", "about": "One reaction of two uncharged molecules in the gas. The first is a precursor for atomic layer or chemical vapour deposition, a fragment of one or the product of its earlier exchanges, and the other a co-reactant, etchant, by-product or radical that it may meet. Such reactions run where doses overlap, and are only analogues of those on a surface. The reaction was listed by rule, so the same pair may react faster in another way, and its molecules may never have been made. Each is taken as a monomer, though some, such as BH3 and many of Al's, dimerise. Formulas show which atoms are joined, and no multiple bonds.", "method": {"program": "PySCF 2.15.1, in Gaussian basis sets with density fitting. Elements beyond Kr have scalar-relativistic core potentials, and lighter ones no relativity.", "search": "The learned potential OrbMol-v2 searched each molecule's shapes, conformers and spins. It sought the path from random guesses with the bonds half made, and by drawing the free molecules together, and followed each saddle down on both sides. Isomers of one complex are taken to interconvert freely.", "structures": "The lowest few forms of each molecule and the lowest path's saddles were relaxed in ωB97X-D3(BJ), in def2-TZVP with def2-SVP on C and H. So were that path's intermediates, and the reactants' complex and the deepest one where the potential binds them by over 34 kJ/mol, in one whole spin. That functional also gave the harmonic vibrations (by finite differences), the dipoles, the Mayer bond orders and the Hirshfeld charges, whose free atoms are spherical, spin-restricted Hartree–Fock ones.", "energies": "Single points on those structures in def2-TZVPD, with no counterpoise correction. ωB97M-V is the main method, and each molecule has the spin that is lowest in it. Open shells are unrestricted, and so is a singlet saddle, pair's complex or molecule with a partly filled d shell, where ωB97X-D3(BJ) finds that lower. Those states were tested for stability only in that functional, from which the others start. The d⁰ molecules of Cr, Ru and Os were tested too, unless a doubt says otherwise, but are taken as open shells only where all four functionals prefer that by 8 kJ/mol or more, since exact exchange favours it. Other singlet molecules are restricted and untested. r²SCAN has no exact exchange, and usually puts barriers too low. Spin–orbit coupling is left out, but for the levels of free O, OH and halogen atoms, which are from separate first-order PBE0 runs in our DFT code.", "CCSD(T)": "On restricted Hartree–Fock orbitals with a frozen core, in def2-TZVPP, plus MP2's change on going to def2-QZVPP. It isn't extrapolated to a complete basis. Transition metals' outer s and p shells, and the d shells of Ga to Br and In to I, are correlated in these valence bases with no counterpoise correction, which overbinds their saddles and complexes (by up to 26 kJ/mol, or 39%, in a few tests in MP2).", "thermal_terms": "Ideal gases at 1 bar, of rigid rotors with unscaled harmonic vibrations, each in one conformer. The entropy of modes under about 100 cm⁻¹ is damped by Grimme's formula. All the methods share these terms."}, "known_errors": ["Against measurements on small molecules, ωB97M-V missed three of our five marks. Its reaction enthalpies are off by 7 kJ/mol on average (8%) in 27 cases with no transition metal, which passed, and by 20 (24%) in 14 with one, which missed. Its 16 rates of abstraction are off threefold on average, which passed. Its 12 other rates are off twentyfold, and their changes between like cases by 106%, which missed. The worst are its only two of transition metals: Ti(NMe2)4 with NH3 is ten million times too slow, for no known reason, and Fe(CO)4 with H2, which changes spin, 20,000 times too fast. Its 20 activation energies are off by 7 kJ/mol (42%), which missed. In that order CCSD(T), which lacks that Ti case, is off by 6%, 16%, elevenfold, eightfold and 21%. Four more cases have no calculated rate. Nearly all the rates are of silanes and germanes, and none is of Mo, W, Ru, Rh or Ir, nor of an exchange between centres, a silylation, an addition to an oxo or a transfer of O.", "In 47 random cases with a rate, most of them small, a separate search from other random starts gave one over ten times higher in 1 (2%), by 300,000 times, and over ten times lower in 2.", "DFT refines only the potential's lowest saddle for a stage, unless that fails. "], "molecules": {"SiH3CH3": {"spin": "singlet", "reacting_bonds": ["Si–H 1.49 Å, order 0.95"], "charges_e": ["Si +0.31"], "dipole_D": 0.83, "symmetry_number": 3}, "OH": {"spin": "doublet", "dipole_D": 1.75, "symmetry_number": 1}, "SiH2CH3": {"spin": "doublet", "dipole_D": 0.93, "symmetry_number": 1}, "H2O": {"spin": "singlet", "reacting_bonds": ["O–H 0.96 Å, order 1.00"], "dipole_D": 2.05, "symmetry_number": 2}}, "reaction_enthalpy_at_298_K_kJ_mol": {"ωB97M-V": -98.4, "PW6B95-D3(BJ)": -103.0, "PBE0-D3(BJ)": -109.1, "r²SCAN-D4": -107.9, "CCSD(T)": -106.8, "range": "10.7 kJ/mol, 10% of their mean size", "signs": "agree"}, "of_which_zero_point_kJ_mol": 7.9, "reaction_entropy_at_298_K_J_mol_K": 17.7, "ωB97M-V_reaction_free_energy_at_1_bar_kJ_mol": {"100 °C": -105.0, "200 °C": -106.7, "300 °C": -108.4, "400 °C": -110.0}, "paths": [{"whole_spin": "doublet", "tries": 276, "path": "The lowest found, which DFT didn't confirm whole, so it has no rate. A lower one may exist.", "stages": [{"no_saddle_in_DFT": "The potential has one between the reactants' complex and the products' complex. DFT converged no saddle from it.", "electronic_energy_of_the_potentials_saddle_over_the_free_reactants_kJ_mol": {"ωB97M-V": -7.9, "PW6B95-D3(BJ)": -12.7, "PBE0-D3(BJ)": -12.3, "r²SCAN-D4": -17.4, "range": "9.5 kJ/mol, 76% of their mean size", "signs": "agree"}}]}], "run_times": ["search over shapes, conformers and spins, with the learned potential OrbMol-v2, 4 runs (2 to 8 atoms): 9 to 14 s each on 4 vCPUs (Intel Xeon).", "ωB97X-D3(BJ) relaxations and vibrations, and single points in four functionals, in PySCF, 4 runs (2 to 8 atoms): 7 to 79 s each on 4 vCPUs (AMD EPYC).", "search for a reaction's path, with the learned potential OrbMol-v2, 2 runs (10 atoms): 199 to 325 s each on 16 vCPUs (AMD EPYC).", "ωB97X-D3(BJ) saddle search and vibrations, and single points in four functionals, in PySCF (10 atoms): 2,566 s on 4 vCPUs (AMD EPYC).", "CCSD(T) in a triple-zeta basis, and MP2 in that and a quadruple-zeta one, in PySCF, 4 runs (2 to 8 atoms): 5 to 99 s each on 4 vCPUs (AMD EPYC)."]}